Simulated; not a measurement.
{"series": "Adsorption of SiH3(NiPr2) on bixbyite Y₂O₃(111)", "what_changes": "how the surface is ended", "about": "These values are gathered from the members' own records, and the series may have further members that aren't given here. A pair of members is compared in the methods that have both. The methods disagree on it if two put it in opposite orders, each by more than any stated margin, and it's otherwise too close to tell if one is within that margin. Signs are counted likewise. A percentage is null where the mean size is within the margin. Agreement between methods doesn't show that they're right.", "quantities": [{"quantity": "adsorption energy, in eV", "methods_and_checks": ["Plane-wave PAW DFT, with one adsorbate in a periodic slab's cell. A learned potential proposed the poses, r²SCAN+rVV10 relaxed the best, and the other functionals took its lowest structure, which they relaxed again on metals and left as it was elsewhere, so another form may be lower in them. Each value is for the lowest structure found in which the adsorbate stays whole, counted from the clean slab and the free adsorbate, and is negative for binding. A member that reacted in every start, or in effect in its lowest structure, is missing. Reactions weren't searched for and no barrier was calculated, so a member with no remark on a lower product may be only metastable too. Members can also differ in their cell, as each one's coverage shows, and unlike surfaces in their slab's thickness and in how fully they're ended."], "members": [{"member": "bare bixbyite Y₂O₃(111)", "note": "0.5 per nm²; Si bonded to the surface's O at 1.70 Å; its class is unchecked against measurements", "r²SCAN+rVV10": -1.79, "rev-vdW-DF2": -1.4, "RPBE-D3": -1.38, "HSE06-D3": -2.09, "ωB97M-V": -1.86}, {"member": "fluorinated bixbyite Y₂O₃(111), with 3.1 bridging F per nm²", "note": "0.5 per nm²; Si bonded to the surface's O at 1.71 Å; its class is unchecked against measurements", "r²SCAN+rVV10": -1.37, "rev-vdW-DF2": -0.97, "RPBE-D3": -0.85, "HSE06-D3": -1.6, "ωB97M-V": -1.4}, {"member": "hydroxylated bixbyite Y₂O₃(111), with 3.1 bridging OH per nm²", "note": "0.5 per nm²; Si bonded to the surface's O at 1.71 Å; its class is unchecked against measurements", "r²SCAN+rVV10": -1.46, "rev-vdW-DF2": -1.12, "RPBE-D3": -1.02, "HSE06-D3": -1.72, "ωB97M-V": -1.45}], "agreement": {"margin": 0.05, "all methods": {"on_each_member's_sign": {"agree": 3, "disagree": 0}, "on_each_pair's_order": {"agree": 2, "disagree": 0, "too_close_to_tell": 1}}, "rev-vdW-DF2 against r²SCAN+rVV10": {"on_each_member's_sign": {"agree": 3, "disagree": 0}, "on_each_pair's_order": {"agree": 3, "disagree": 0}, "mean_difference": 0.377, "mean_absolute_difference_as_percent_of_the_mean_size": 24.5, "mean_absolute_difference_in_changes_between_members_as_percent_of_their_mean_size": 14.3}, "RPBE-D3 against r²SCAN+rVV10": {"on_each_member's_sign": {"agree": 3, "disagree": 0}, "on_each_pair's_order": {"agree": 3, "disagree": 0}, "mean_difference": 0.457, "mean_absolute_difference_as_percent_of_the_mean_size": 29.7, "mean_absolute_difference_in_changes_between_members_as_percent_of_their_mean_size": 26.2}, "HSE06-D3 against r²SCAN+rVV10": {"on_each_member's_sign": {"agree": 3, "disagree": 0}, "on_each_pair's_order": {"agree": 3, "disagree": 0}, "mean_difference": -0.263, "mean_absolute_difference_as_percent_of_the_mean_size": 17.1, "mean_absolute_difference_in_changes_between_members_as_percent_of_their_mean_size": 16.7}, "ωB97M-V against r²SCAN+rVV10": {"on_each_member's_sign": {"agree": 3, "disagree": 0}, "on_each_pair's_order": {"agree": 2, "disagree": 0, "too_close_to_tell": 1}, "mean_difference": -0.03, "mean_absolute_difference_as_percent_of_the_mean_size": 2.4, "mean_absolute_difference_in_changes_between_members_as_percent_of_their_mean_size": 19.0}}}]}